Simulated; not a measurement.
{"property": "segregation of a dopant, solute or vacancy to a planar fault", "host": "AlN", "host_structure": "wurtzite", "fault": "prismatic stacking fault on (1 1 -2 0), with a shift of 1/2[1 -1 0 1]", "guest": "Ga on a site of Al, neutral", "series": ["Guests on sites of Al at the prismatic stacking fault on (1 1 -2 0), with a shift of 1/2[1 -1 0 1] in wurtzite AlN"], "definition": "A segregation energy is that of the cell with the guest at a site, less that with it at the reference, 11.8 Å from the fault's middle. A negative one means that the fault binds the guest. The record is for this charge alone, which needn't be the stable one.", "method": "r²SCAN, with plane waves and PAW, in a fixed periodic cell of 240 sites, in which the faults lie 23 Å apart and the guest 10.0 Å from its images. The learned potential PET-MAD, which knows no charge, relaxed 24 starts, with the guest or its neighbours pushed off each site. r²SCAN relaxed every atom, from each ideal site, shaken and without symmetry. The plane waves faded out smoothly about a cutoff of 510 eV, with Gaussian smearing of 0.01 eV, and energies are taken to zero width. The k-mesh was 2×2×1, shifted off Γ. The DFT code's search for lower electronic states ran on each final structure, and included magnetic ones. HSE06 and PBEsol repeated the main sites as single points on r²SCAN's structures, at 480 and 480 eV. The structures were scaled by 1.002 for PBEsol, which brings the pure host to that functional's own volume. There is no spin–orbit coupling, and no vibration or temperature. Neighbours are listed out to 2.30 Å, or to 1.22 times the nearest one's distance if that is more.", "known_errors": "No segregation energy has been checked against a measurement. Wider or longer cells moved ten guests' energies by 0.003 eV (3%) on average, and at most by 0.019. A search with about three times the starts, and harder shakes, changed one of 32 cases drawn at random by over 0.01 eV: an interstitial H, by 0.08. None of those guests had a lone pair.", "segregation_energy_on_the_site_nearest_the_fault's_middle_eV": {"r2SCAN": -0.055, "HSE06": -0.045, "PBEsol": -0.05}, "agreement": "The methods agree on the sign. They span 0.01, or 20% of their mean size.", "sites": [{"height_ang": -0.9, "segregation_energy_eV": {"r2SCAN": -0.055, "HSE06": -0.045, "PBEsol": -0.05}, "r2SCAN": {"without_the_guest": {"neighbours_ang": "1 N at 1.863, 2 N at 1.898, 1 N at 1.947", "bader_charge_e": 2.49}, "neighbours_ang": "1 N at 1.903, 2 N at 1.950, 1 N at 2.030", "move_off_the_site_ang": 0.03, "bader_charge_e": 1.63, "gap_on_a_mesh_that_misses_the_band_edges_eV": 5.13}}, {"height_ang": -2.42, "segregation_energy_eV": {"r2SCAN": 0.059, "HSE06": 0.056, "PBEsol": 0.047}, "r2SCAN": {"without_the_guest": {"neighbours_ang": "1 N at 1.845, 1 N at 1.879, 2 N at 1.895", "bader_charge_e": 2.5}, "neighbours_ang": "1 N at 1.891, 1 N at 1.930, 1 N at 1.943, 1 N at 1.948", "move_off_the_site_ang": 0.01, "bader_charge_e": 1.67, "gap_on_a_mesh_that_misses_the_band_edges_eV": 5.17}}, {"height_ang": -3.98, "segregation_energy_eV": {"r2SCAN": -0.001}, "r2SCAN": {"without_the_guest": {"neighbours_ang": "3 N at 1.889, 1 N at 1.899", "bader_charge_e": 2.5}, "neighbours_ang": "2 N at 1.938, 1 N at 1.943, 1 N at 1.949", "move_off_the_site_ang": 0.01, "bader_charge_e": 1.66, "gap_on_a_mesh_that_misses_the_band_edges_eV": 5.18}}, {"height_ang": -5.53, "segregation_energy_eV": {"r2SCAN": 0.001}, "r2SCAN": {"without_the_guest": {"neighbours_ang": "3 N at 1.888, 1 N at 1.900", "bader_charge_e": 2.5}, "neighbours_ang": "3 N at 1.939, 1 N at 1.951", "move_off_the_site_ang": 0.01, "bader_charge_e": 1.66, "gap_on_a_mesh_that_misses_the_band_edges_eV": 5.2}}, {"height_ang": -10.19, "segregation_energy_eV": {"r2SCAN": 0.0}, "r2SCAN": {"without_the_guest": {"neighbours_ang": "3 N at 1.888, 1 N at 1.900", "bader_charge_e": 2.5}, "neighbours_ang": "3 N at 1.939, 1 N at 1.951", "move_off_the_site_ang": 0.01, "bader_charge_e": 1.66, "gap_on_a_mesh_that_misses_the_band_edges_eV": 5.21}}, {"height_ang": 11.75, "role": "the reference", "stands_at_eV": 0.0, "r2SCAN": {"without_the_guest": {"neighbours_ang": "3 N at 1.888, 1 N at 1.900", "bader_charge_e": 2.5}, "neighbours_ang": "3 N at 1.939, 1 N at 1.951", "move_off_the_site_ang": 0.01, "bader_charge_e": 1.66, "gap_on_a_mesh_that_misses_the_band_edges_eV": 5.21}}], "relaxation_volume_at_the_reference_from_the_cell's_pressure_r2SCAN_ang3": 2.0, "clean_fault_r2SCAN": {"energy_mJ_per_m2": 1136, "expansion_along_the_normal_ang": 0.19, "volume_for_each_site_ang3": 10.49}, "perfect_crystal_r2SCAN": {"space_group": "P6_3mc (186)", "unstrained_cell_to_which_the_indices_refer": {"a_ang": 3.107, "b_ang": 3.107, "c_ang": 4.979, "alpha": 90.0, "beta": 90.0, "gamma": 120.0}, "bulk_modulus_at_fixed_shape_and_sites_GPa": 211, "unstrained_gap_eV": 4.91}, "structures_r2SCAN": {"about": "The atoms are those nearest the guest, in Å from it, with z along the fault's normal.", "cell_ang": [[9.958, 0.0, 0.0], [0.0, 10.763, 0.0], [-2.489, 0.0, 23.493]], "at_a_height_of_-0.9_ang": ["Ga 0.000 0.000 0.000", "N 0.619 0.889 -1.565", "N -1.947 0.049 0.007", "N 0.627 0.016 1.849", "N 0.620 -1.933 0.024", "Al 0.015 -1.820 1.812", "Al 0.005 2.659 -1.524", "Al 2.508 0.896 -1.520", "Al -2.500 0.903 -1.527", "Al -2.486 -1.817 0.007", "Al -2.492 -0.029 1.819", "Al 0.002 -0.034 -3.088", "N 3.094 0.036 0.004", "Al 2.509 -1.822 0.008", "Al 2.516 -0.033 1.814", "Al 0.006 -2.741 -1.513", "N -1.883 -1.876 1.808", "Al 0.003 0.895 3.342"], "at_the_reference": ["Ga 0.000 0.000 0.000", "N 0.614 0.919 1.593", "N 0.614 0.919 -1.593", "N 0.614 -1.839 0.000", "N -1.951 0.000 0.000", "Al -2.495 -1.802 0.000", "Al -2.494 0.901 1.561", "Al -2.495 0.901 -1.561", "N 3.085 0.000 0.000", "Al 2.507 0.899 1.558", "Al 2.507 0.899 -1.558", "Al 2.507 -1.799 0.000", "Al 0.007 -2.699 -1.559", "Al 0.007 2.699 -1.559", "Al 0.007 -2.699 1.559", "Al 0.007 2.699 1.559", "Al 0.007 -0.001 -3.118", "Al 0.007 -0.001 3.118"]}, "run_times": ["r²SCAN relaxation of the perfect crystal, in the DFT code (4 atoms): 10 s on 8 vCPUs (AMD EPYC).", "a search of a boundary's structures on the learned potential PET-MAD (60 atoms): 63 s on 16 vCPUs (AMD EPYC).", "r²SCAN relaxation of a fault, with single points of it and of the perfect crystal, in the DFT code (60 atoms): 410 s on 16 vCPUs (AMD EPYC).", "a search of a guest's sites and forms on the learned potential PET-MAD (240 atoms): 169 s on 16 vCPUs (AMD EPYC).", "r²SCAN runs of the wide cell without a guest, in the DFT code, 2 runs (240 atoms): 23 to 88 s each on 16 vCPUs (AMD EPYC).", "r²SCAN relaxation and single point of a guest at one site, in the DFT code, 6 runs (240 atoms): 169 to 485 s each on 16 vCPUs (AMD EPYC, Intel Xeon).", "HSE06 single points on r²SCAN's structures, in the DFT code (240 atoms): 60 s on one H100.", "PBEsol search for the perfect crystal's volume, in the DFT code (4 atoms): 4 s on 8 vCPUs (AMD EPYC).", "PBEsol single points on r²SCAN's structures, in the DFT code, 3 runs (240 atoms): 78 to 213 s each on 16 vCPUs (AMD EPYC, Intel Xeon)."]}